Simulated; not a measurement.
{"material": "P-3m1 TiS₂(0001) on R-3m RbTbS₂(0001)", "family": "junctions of semiconductors and insulators", "design": {"substrate": "RbTbS2", "film": "TiS2", "fit": 1}, "method": "One abrupt interface between two stoichiometric slabs in vacuum, at 0 K, with the film strained to the substrate. Indices are on the axes of each space group's standard setting. Each crystal was relaxed beforehand in r²SCAN+rVV10 in VASP. The learned potential PET-MAD ranked its faces and endings, and with D3 chose the arrangement, and but for magnetic metals and some other magnets set the film's thinning and inner displacements and each slab's far face, which DFT holds as they are. r²SCAN+rVV10 in our DFT code (PAW, 480 eV, dipole correction) relaxed up to 6 Å on each side of the interface, and the same atoms of each slab alone, for up to three pairs of endings. The values are those of the pair with the highest work of separation less the cost of its two cuts, which is the potential's less what the bare slabs gain in DFT. Band edges are those of the unstrained bulk crystals in HSE06, plus any spin–orbit shift from r²SCAN in VASP, lined up by the atoms' potentials in each slab's middle, and followed to the interface along any field there.", "check_against_measurements": {"summary": "The valence offsets were compared with published measurements on 103 pairs, whatever face was measured, and the conduction offsets on 40, many of them derived from measured gaps. They were 0.91 and 0.93 eV off (root mean square). Half of the valence offsets were within 0.38 eV, but 19 missed by over 1 eV, and the worst by 3.9 eV. Sorted afterwards, those with a face that is said to be made neutral by a partly filled plane, or with a warning of a field, did no better than predicting no change, and those with a gap of over 6 eV were about 1.2 eV off. The work and the dipole are unchecked. About a fifth of the library was added after this comparison: most of its magnets, ordered alloys and semimetals, every crystal of over 24 atoms, and those with Pr, Nd or a noble gas.", "properties": {"valence offset": {"bar": "missed, with a mean error in a change of 0.92 eV, against a bar of 0.35 and 1.76 for predicting no change", "least_change_taken_as_resolved": "0.95 eV"}, "conduction offset": {"bar": "missed, with a mean error in a change of 0.70 eV, against a bar of 0.35 and 1.42 for predicting no change", "least_change_taken_as_resolved": "0.95 eV"}}}, "known_limit": "Where our DFT code holds a lanthanide's 4f shell in the core, it uses pslibrary's PAW files with an added f projector. That projector was set by agreement with VASP, so a repeat in VASP isn't wholly independent.", "warnings": ["The 4f electrons of Tb are held in the core, as for a trivalent atom, by pslibrary's PAW files with an added f projector that was set by agreement with VASP.", "Nothing tests how far the two crystals would react in time, or whether this interface could be grown. Other faces, endings or oxygen contents can give very different values."], "caution": "Some of these results are doubtful; see the notes after them.", "substrate": {"formula": "RbTbS2", "space_group": "R-3m", "lattice_lengths_A": [4.062, 4.062, 22.829], "face": "(0001)", "cells_in_the_ending": 2, "outer_planes_before_relaxing": "Rb, S₂ at 2.3 Å", "on_the_relaxed_bare_face": "each element's outermost atom lies at a depth of 0.0 Å for Rb, 2.0 Å for S and 3.5 Å for Tb", "hse06_gap_eV": 3.13, "r2scan_rvv10_gap_without_spin_orbit_coupling_eV": 2.59, "spin_orbit_coupling_included": true, "bare_ionisation_energy_eV": 2.17, "bare_electron_affinity_eV": -0.96}, "film": {"formula": "TiS2", "space_group": "P-3m1", "lattice_lengths_A": [3.412, 3.412, 5.724], "face": "(0001)", "cells_in_the_ending": 1, "outer_planes_before_relaxing": "S, Ti at 1.4 Å, S at 2.8 Å", "on_the_relaxed_bare_face": "each element's outermost atom lies at a depth of 0.0 Å for S and 1.4 Å for Ti", "note": "The lattice lengths are the unstrained crystal's, and the bare levels the strained film's.", "hse06_gap_eV": 0.61, "r2scan_rvv10_gap_without_spin_orbit_coupling_eV": 0.12, "spin_orbit_coupling_included": false, "bare_ionisation_energy_eV": 6.39, "bare_electron_affinity_eV": 5.78}, "fit": "8 cells of TiS₂(0001) on 6 of RbTbS₂(0001), with [11-20] along [1-100], in 85.7 Å² and 168 atoms; the film is strained by +3.1% and +3.1% in the plane and −2.1% along its normal", "values": {"valence_offset_eV": -0.24, "conduction_offset_eV": -2.75, "work_of_separation_J_per_m2": 0.45, "shortest_distance_across_A": 3.21, "interface_dipole_eV": 3.99, "alignment": "staggered (type II), with the lower conduction edge in TiS₂ and the higher valence edge in RbTbS₂"}, "standard_errors": {"valence_offset_eV": 0.2, "conduction_offset_eV": 0.2, "interface_dipole_eV": 0.2}, "definitions": {"valence_offset_eV": "The film's valence edge less the substrate's.", "conduction_offset_eV": "The film's conduction edge less the substrate's.", "work_of_separation_J_per_m2": "The energy to part the interface into two relaxed slabs, with the film still strained.", "shortest_distance_across_A": "The shortest distance between an atom of the substrate and one of the film.", "interface_dipole_eV": "How far joining raises the film's levels against the substrate's, from where a common vacuum level puts them.", "standard_errors": "Rough allowances for tied endings, a field in a slab, charge in r²SCAN's bands or a semimetal's gap on the k-mesh. They aren't statistical, and leave out the method's own error."}, "search": ["the learned potential PET-MAD, with D3's dispersion, relaxed 32 placings, and has a work of separation of 0.66 J/m² for this one", "RbTbS₂(0001) is made neutral by a partly filled outer plane, and ends, before relaxing and in 2 cells of its face, in Rb, S₂ at 2.3 Å", "TiS₂ ends, before relaxing and in one cell of its face, in S, Ti at 1.4 Å, S at 2.8 Å", "the potential has no spin, and was given Y in place of Tb"], "other_endings": [], "bonding": "shortest distance across 3.21 Å (S–Rb, the film's atom first); contacts within 1.17 times their covalent radii and 0.7 Å of both atoms' shortest: S–Rb 7.0 per nm² at 3.21–3.69 Å", "structure": {"cell_A": [[-6.093, -3.518, 0.0], [6.093, -10.553, 0.0], [0.0, 0.0, 60.48]], "symbols": "Rb S S Tb Tb S S Rb Rb S S Tb Tb S S Rb Rb S S Tb Tb S S Rb Rb S S Tb Tb S S Rb Rb S S Tb Tb S S Rb Rb S S Tb Tb S S Rb Rb S S Tb Tb S S Rb Rb S S Tb Tb S S Rb Rb S S Tb Tb S S Rb S Ti S S Ti S S Ti S S Ti S S Ti S S Ti S S Ti S S Ti S S Ti S S Ti S S Ti S S Ti S S Ti S S Ti S S Ti S S Ti S S Ti S S Ti S S Ti S S Ti S S Ti S S Ti S S Ti S S Ti S S Ti S S Ti S S Ti S S Ti S S Ti S S Ti S S Ti S S Ti S", "substrate_atoms": 72, "positions_from_the_learned_potential_A": [[-0.03, -7.05, 7.86], [-2.03, -8.2, 9.93], [2.02, -8.21, 9.91], [2.04, -5.86, 11.36], [-0.02, -9.39, 11.4], [0.01, -7.03, 12.86], [4.04, -7.04, 12.86], [0.0, -4.69, 15.17], [-2.03, -8.21, 15.17], [-0.0, -9.38, 17.49], [2.03, -5.86, 17.49], [-2.03, -10.55, 18.97], [0.0, -7.04, 18.97], [2.03, -8.21, 20.45], [-2.03, -8.21, 20.45], [2.03, -5.86, 22.78], [-2.03, -5.86, 22.78], [-0.03, -7.04, 25.0], [-2.03, -10.54, 25.01], [-2.07, -8.22, 26.57], [2.04, -8.2, 26.52], [1.99, -5.88, 27.97], [0.01, -9.39, 27.95], [-0.33, -7.23, 30.21], [-2.06, -3.53, 7.86], [-4.06, -4.69, 9.93], [-0.01, -4.7, 9.91], [0.01, -2.34, 11.36], [-2.05, -5.87, 11.4], [-2.02, -3.51, 12.86], [2.01, -3.52, 12.86], [4.06, -11.73, 15.17], [-4.06, -4.69, 15.17], [-2.03, -5.86, 17.49], [-0.0, -2.35, 17.49], [-4.06, -7.04, 18.97], [-2.03, -3.52, 18.97], [0.0, -4.69, 20.45], [-4.06, -4.69, 20.45], [0.0, -2.35, 22.78], [2.03, -12.9, 22.78], [-2.04, -3.52, 24.98], [-4.05, -7.03, 25.0], [-4.07, -4.68, 26.55], [0.01, -4.69, 26.52], [-0.0, -2.33, 27.89], [-2.04, -5.83, 27.95], [-1.9, -3.36, 30.15], [2.0, -10.57, 7.86], [0.0, -11.72, 9.93], [4.05, -11.73, 9.91], [4.07, -9.37, 11.36], [2.01, -12.91, 11.4], [2.04, -10.54, 12.86], [6.08, -10.56, 12.86], [2.03, -8.21, 15.17], [0.0, -11.73, 15.17], [2.03, -12.9, 17.49], [4.06, -9.38, 17.49], [0.0, 0.0, 18.97], [2.03, -10.55, 18.97], [4.06, -11.73, 20.45], [0.0, -11.73, 20.45], [4.06, -9.38, 22.78], [0.0, -9.38, 22.78], [2.01, -10.55, 24.98], [0.02, -14.05, 24.98], [-0.01, -11.74, 26.56], [4.07, -11.71, 26.49], [4.06, -9.39, 27.91], [2.05, -12.87, 27.96], [2.13, -10.5, 30.18], [-0.38, -1.05, 52.62], [-4.44, -4.58, 51.26], [0.64, -13.36, 49.9], [-0.37, -1.05, 47.02], [-4.43, -4.57, 45.66], [0.65, -13.36, 44.3], [-0.37, -1.05, 41.41], [-4.43, -4.57, 40.05], [0.65, -13.36, 38.69], [-0.39, -1.04, 35.77], [-4.47, -4.56, 34.43], [0.66, -13.37, 33.0], [-0.38, -11.6, 52.62], [1.66, -11.61, 51.26], [0.64, -9.84, 49.9], [-0.37, -11.6, 47.02], [1.66, -11.61, 45.66], [0.65, -9.85, 44.3], [-0.37, -11.6, 41.41], [1.66, -11.61, 40.05], [0.65, -9.85, 38.69], [-0.37, -11.62, 35.75], [1.67, -11.67, 34.42], [0.62, -9.83, 33.04], [-3.42, -2.81, 52.62], [-1.39, -2.82, 51.26], [3.69, -11.6, 49.9], [-3.42, -2.81, 47.02], [-1.38, -2.81, 45.66], [3.69, -11.6, 44.3], [-3.42, -2.81, 41.41], [-1.38, -2.81, 40.05], [3.69, -11.6, 38.69], [-3.43, -2.81, 35.78], [-1.33, -2.83, 34.45], [3.7, -11.64, 33.02], [2.67, -9.84, 52.62], [4.7, -9.86, 51.26], [3.69, -8.09, 49.9], [2.68, -9.85, 47.02], [4.71, -9.85, 45.66], [3.69, -8.09, 44.3], [2.68, -9.85, 41.41], [4.71, -9.85, 40.05], [3.69, -8.09, 38.69], [2.69, -9.86, 35.76], [4.69, -9.81, 34.39], [3.68, -8.09, 33.02], [2.67, -6.33, 52.62], [-1.39, -9.86, 51.26], [-2.41, -8.09, 49.9], [2.68, -6.33, 47.02], [-1.38, -9.85, 45.66], [-2.4, -8.09, 44.3], [2.68, -6.33, 41.41], [-1.38, -9.85, 40.05], [-2.4, -8.09, 38.69], [2.69, -6.34, 35.8], [-1.38, -9.82, 34.44], [-2.41, -8.07, 33.06], [-3.42, -6.33, 52.62], [-1.39, -6.34, 51.26], [-2.41, -4.57, 49.9], [-3.42, -6.33, 47.02], [-1.38, -6.33, 45.66], [-2.4, -4.57, 44.3], [-3.42, -6.33, 41.41], [-1.38, -6.33, 40.05], [-2.4, -4.57, 38.69], [-3.43, -6.31, 35.81], [-1.38, -6.33, 34.5], [-2.4, -4.61, 33.1], [-0.38, -8.09, 52.62], [1.66, -8.1, 51.26], [0.64, -6.33, 49.9], [-0.37, -8.09, 47.02], [1.66, -8.09, 45.66], [0.65, -6.33, 44.3], [-0.37, -8.09, 41.41], [1.66, -8.09, 40.05], [0.65, -6.33, 38.69], [-0.36, -8.11, 35.8], [1.68, -8.11, 34.44], [0.66, -6.3, 33.12], [-0.38, -4.57, 52.62], [1.66, -4.58, 51.26], [0.64, -2.81, 49.9], [-0.37, -4.57, 47.02], [1.66, -4.57, 45.66], [0.65, -2.81, 44.3], [-0.37, -4.57, 41.41], [1.66, -4.57, 40.05], [0.65, -2.81, 38.69], [-0.37, -4.56, 35.82], [1.71, -4.56, 34.49], [0.64, -2.82, 33.05]], "relaxed_positions_A": [[-0.03, -7.05, 7.86], [-2.03, -8.2, 9.93], [2.02, -8.21, 9.91], [2.04, -5.86, 11.36], [-0.02, -9.39, 11.4], [0.01, -7.03, 12.86], [4.04, -7.04, 12.86], [0.0, -4.69, 15.17], [-2.03, -8.21, 15.17], [0.0, -9.38, 17.49], [2.03, -5.86, 17.49], [-2.03, -10.55, 18.97], [0.0, -7.04, 18.97], [2.03, -8.21, 20.45], [-2.03, -8.21, 20.45], [2.03, -5.86, 22.78], [-2.03, -5.86, 22.78], [-0.02, -7.04, 25.08], [-2.03, -10.54, 25.08], [-2.06, -8.22, 26.61], [2.04, -8.19, 26.57], [1.99, -5.88, 28.04], [0.01, -9.4, 28.01], [-0.33, -7.25, 30.26], [-2.06, -3.53, 7.86], [-4.06, -4.69, 9.93], [-0.01, -4.7, 9.91], [0.01, -2.34, 11.36], [-2.05, -5.87, 11.4], [-2.02, -3.51, 12.86], [2.01, -3.52, 12.86], [4.06, -11.73, 15.17], [-4.06, -4.69, 15.17], [-2.03, -5.86, 17.49], [0.0, -2.35, 17.49], [-4.06, -7.04, 18.97], [-2.03, -3.52, 18.97], [0.0, -4.69, 20.45], [-4.06, -4.69, 20.45], [0.0, -2.35, 22.78], [2.03, -12.9, 22.78], [-2.03, -3.52, 25.06], [-4.05, -7.03, 25.08], [-4.06, -4.68, 26.59], [0.01, -4.69, 26.57], [0.0, -2.33, 27.96], [-2.03, -5.83, 28.02], [-1.9, -3.36, 30.21], [2.0, -10.57, 7.86], [0.0, -11.72, 9.93], [4.05, -11.73, 9.91], [4.07, -9.37, 11.36], [2.01, -12.91, 11.4], [2.04, -10.54, 12.86], [6.08, -10.56, 12.86], [2.03, -8.21, 15.17], [0.0, -11.73, 15.17], [2.03, -12.9, 17.49], [4.06, -9.38, 17.49], [0.0, 0.0, 18.97], [2.03, -10.55, 18.97], [4.06, -11.73, 20.45], [0.0, -11.73, 20.45], [4.06, -9.38, 22.78], [0.0, -9.38, 22.78], [2.02, -10.55, 25.06], [0.02, -14.06, 25.06], [-0.0, -11.73, 26.59], [4.08, -11.71, 26.53], [4.06, -9.39, 27.98], [2.06, -12.87, 28.01], [2.13, -10.51, 30.23], [-0.37, -1.06, 52.68], [-4.43, -4.59, 51.33], [0.64, -13.37, 49.97], [-0.37, -1.06, 47.09], [-4.43, -4.58, 45.73], [0.65, -13.38, 44.37], [-0.37, -1.06, 41.48], [-4.43, -4.58, 40.12], [0.65, -13.38, 38.76], [-0.38, -1.05, 35.83], [-4.45, -4.58, 34.48], [0.65, -13.37, 33.07], [-0.37, -11.62, 52.68], [1.66, -11.63, 51.33], [0.64, -9.86, 49.97], [-0.37, -11.62, 47.09], [1.67, -11.62, 45.73], [0.65, -9.86, 44.37], [-0.37, -11.62, 41.48], [1.67, -11.62, 40.12], [0.65, -9.86, 38.76], [-0.37, -11.63, 35.81], [1.65, -11.63, 34.47], [0.62, -9.82, 33.09], [-3.42, -2.82, 52.68], [-1.39, -2.83, 51.33], [3.69, -11.61, 49.97], [-3.41, -2.82, 47.09], [-1.38, -2.82, 45.73], [3.7, -11.62, 44.37], [-3.41, -2.82, 41.48], [-1.38, -2.82, 40.12], [3.7, -11.62, 38.76], [-3.42, -2.82, 35.84], [-1.38, -2.82, 34.51], [3.7, -11.63, 33.07], [2.67, -9.86, 52.68], [4.71, -9.87, 51.33], [3.69, -8.1, 49.97], [2.68, -9.86, 47.09], [4.71, -9.86, 45.73], [3.7, -8.1, 44.37], [2.68, -9.86, 41.48], [4.71, -9.86, 40.12], [3.7, -8.1, 38.76], [2.69, -9.88, 35.82], [4.71, -9.84, 34.44], [3.67, -8.08, 33.08], [2.67, -6.34, 52.68], [-1.39, -9.87, 51.33], [-2.4, -8.1, 49.97], [2.68, -6.34, 47.09], [-1.38, -9.86, 45.73], [-2.4, -8.1, 44.37], [2.68, -6.34, 41.48], [-1.38, -9.86, 40.12], [-2.4, -8.1, 38.76], [2.69, -6.35, 35.86], [-1.4, -9.85, 34.49], [-2.4, -8.07, 33.12], [-3.42, -6.34, 52.68], [-1.39, -6.35, 51.33], [-2.4, -4.58, 49.97], [-3.41, -6.34, 47.09], [-1.38, -6.34, 45.73], [-2.4, -4.58, 44.37], [-3.41, -6.34, 41.48], [-1.38, -6.34, 40.12], [-2.4, -4.58, 38.76], [-3.43, -6.33, 35.87], [-1.39, -6.35, 34.56], [-2.4, -4.61, 33.14], [-0.37, -8.1, 52.68], [1.66, -8.11, 51.33], [0.64, -6.34, 49.97], [-0.37, -8.1, 47.09], [1.67, -8.1, 45.73], [0.65, -6.34, 44.37], [-0.37, -8.1, 41.48], [1.67, -8.1, 40.12], [0.65, -6.34, 38.76], [-0.36, -8.12, 35.86], [1.67, -8.1, 34.51], [0.65, -6.31, 33.17], [-0.37, -4.58, 52.68], [1.66, -4.59, 51.33], [0.64, -2.82, 49.97], [-0.37, -4.58, 47.09], [1.67, -4.58, 45.73], [0.65, -2.82, 44.37], [-0.37, -4.58, 41.48], [1.67, -4.58, 40.12], [0.65, -2.82, 38.76], [-0.37, -4.57, 35.88], [1.66, -4.56, 34.52], [0.64, -2.82, 33.1]], "largest_force_eV_per_A": 0.071}, "notes_on_the_results": {"warnings": ["RbTbS₂'s bare levels, and so the dipole, are those of its partly filled plane, and may be far from a real surface's. So may the line-up, where the crystals hardly bond.", "In r²SCAN's narrower gaps the two crystals' bands overlap, so charge that passes between them may make the offsets too small."]}, "run_times": ["structure search with the learned potential PET-MAD and D3 (168 atoms): 114 s on 16 vCPUs (AMD EPYC).", "r²SCAN+rVV10 potentials and edges of a bulk crystal in our DFT code, 2 runs (3 to 4 atoms): 5 to 9 s each on 16 vCPUs (AMD EPYC, Intel Xeon).", "HSE06 band edges of a bulk crystal in our DFT code (4 atoms): 20 s on 16 vCPUs (AMD EPYC).", "HSE06 band edges of a bulk crystal in our DFT code (3 atoms): 12 s on 16 vCPUs (Intel Xeon).", "r²SCAN+rVV10 relaxation of a slab in our DFT code, 3 runs (72 to 168 atoms): 97 to 709 s each on 16 vCPUs (AMD EPYC, Intel Xeon).", "r²SCAN+rVV10 single point of a slab in our DFT code, 3 runs (72 to 168 atoms): 52 to 535 s each on 16 vCPUs (AMD EPYC, Intel Xeon)."]}